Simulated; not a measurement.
{"material": "Pna2₁ MgSiN₂(100) on I4₁/a SrAu₂O₄(100)", "family": "junctions of semiconductors and insulators", "design": {"substrate": "SrAu2O4", "film": "MgSiN2", "fit": 1}, "method": "One abrupt interface between two stoichiometric slabs in vacuum, at 0 K, with the film strained to the substrate. Indices are on the axes of each space group's standard setting. Each crystal was relaxed beforehand in r²SCAN+rVV10 in VASP. The learned potential PET-MAD ranked its faces and endings, and with D3 chose the arrangement, and but for magnetic metals and some other magnets set the film's thinning and inner displacements and each slab's far face, which DFT holds as they are. r²SCAN+rVV10 in our DFT code (PAW, 480 eV, dipole correction) relaxed up to 6 Å on each side of the interface, and the same atoms of each slab alone, for up to three pairs of endings. The values are those of the pair with the highest work of separation less the cost of its two cuts, which is the potential's less what the bare slabs gain in DFT. Band edges are those of the unstrained bulk crystals in HSE06, plus any spin–orbit shift from r²SCAN in VASP, lined up by the atoms' potentials in each slab's middle, and followed to the interface along any field there.", "check_against_measurements": {"summary": "The valence offsets were compared with published measurements on 103 pairs, whatever face was measured, and the conduction offsets on 40, many of them derived from measured gaps. They were 0.91 and 0.93 eV off (root mean square). Half of the valence offsets were within 0.38 eV, but 19 missed by over 1 eV, and the worst by 3.9 eV. Sorted afterwards, those with a face that is said to be made neutral by a partly filled plane, or with a warning of a field, did no better than predicting no change, and those with a gap of over 6 eV were about 1.2 eV off. The work and the dipole are unchecked. About a fifth of the library was added after this comparison: most of its magnets, ordered alloys and semimetals, every crystal of over 24 atoms, and those with Pr, Nd or a noble gas.", "properties": {"valence offset": {"bar": "missed, with a mean error in a change of 0.92 eV, against a bar of 0.35 and 1.76 for predicting no change", "least_change_taken_as_resolved": "0.95 eV"}, "conduction offset": {"bar": "missed, with a mean error in a change of 0.70 eV, against a bar of 0.35 and 1.42 for predicting no change", "least_change_taken_as_resolved": "0.95 eV"}}}, "known_limit": "Our DFT code often warns that a k-mesh, which is shifted off Γ, lacks the crystal's symmetry. For 107 bulk crystals with that warning, the HSE06 gaps were within 0.1 eV of VASP's. Its effect on the slabs is untested.", "warnings": ["Nothing tests how far the two crystals would react in time, or whether this interface could be grown. Other faces, endings or oxygen contents can give very different values."], "caution": "Some of these results are doubtful; see the notes after them.", "substrate": {"formula": "SrAu2O4", "space_group": "I4_1/a", "lattice_lengths_A": [6.176, 6.176, 10.201], "face": "(100)", "cells_in_the_ending": 1, "outer_planes_before_relaxing": "AuO, O at 0.4 Å, O₂ at 0.8 Å, Sr₂Au₂ at 1.7 Å (the cut goes through a plane of Au₂O₂, and leaves it partly filled, with AuO)", "on_the_relaxed_bare_face": "each element's outermost atom lies at a depth of 0.0 Å for O, 0.3 Å for Au and 1.7 Å for Sr", "hse06_gap_eV": 3.13, "r2scan_rvv10_gap_without_spin_orbit_coupling_eV": 1.93, "spin_orbit_coupling_included": true, "bare_ionisation_energy_eV": 7.4, "bare_electron_affinity_eV": 4.27}, "film": {"formula": "MgSiN2", "space_group": "Pna2_1", "lattice_lengths_A": [5.261, 6.445, 4.974], "face": "(100)", "cells_in_the_ending": 1, "outer_planes_before_relaxing": "MgSiN, N at 0.3 Å, MgSiN at 0.9 Å, N at 1.1 Å", "on_the_relaxed_bare_face": "each element's outermost atom lies at a depth of 0.0 Å for N, 0.0 Å for Mg and 0.6 Å for Si", "note": "The lattice lengths are the unstrained crystal's, and the bare levels the strained film's.", "hse06_gap_eV": 5.59, "r2scan_rvv10_gap_without_spin_orbit_coupling_eV": 4.77, "spin_orbit_coupling_included": false, "bare_ionisation_energy_eV": 6.37, "bare_electron_affinity_eV": 0.79}, "fit": "2 cells of MgSiN₂(100) on 1 of SrAu₂O₄(100), with [010] along [010], in 63.0 Å² and 196 atoms; the film is strained by +2.5% and −4.2% in the plane and +1.3% along its normal", "values": {"valence_offset_eV": 1.25, "conduction_offset_eV": 3.71, "work_of_separation_J_per_m2": 3.18, "shortest_distance_across_A": 1.47, "interface_dipole_eV": 0.23, "alignment": "staggered (type II), with the lower conduction edge in SrAu₂O₄ and the higher valence edge in MgSiN₂"}, "standard_errors": {"valence_offset_eV": 0.08, "conduction_offset_eV": 0.08, "interface_dipole_eV": 0.08}, "definitions": {"valence_offset_eV": "The film's valence edge less the substrate's.", "conduction_offset_eV": "The film's conduction edge less the substrate's.", "work_of_separation_J_per_m2": "The energy to part the interface into two relaxed slabs, with the film still strained.", "shortest_distance_across_A": "The shortest distance between an atom of the substrate and one of the film.", "interface_dipole_eV": "How far joining raises the film's levels against the substrate's, from where a common vacuum level puts them.", "standard_errors": "Rough allowances for tied endings, a field in a slab, charge in r²SCAN's bands or a semimetal's gap on the k-mesh. They aren't statistical, and leave out the method's own error."}, "search": ["the learned potential PET-MAD, with D3's dispersion, relaxed 32 placings, and has a work of separation of 3.30 J/m² for this one", "SrAu₂O₄ ends, before relaxing and in one cell of its face, in AuO, O at 0.4 Å, O₂ at 0.8 Å, Sr₂Au₂ at 1.7 Å (the cut goes through a plane of Au₂O₂, and leaves it partly filled, with AuO)", "MgSiN₂ ends, before relaxing and in one cell of its face, in MgSiN, N at 0.3 Å, MgSiN at 0.9 Å, N at 1.1 Å"], "other_endings": [], "bonding": "shortest distance across 1.47 Å (N–O, the film's atom first); contacts within 1.17 times their covalent radii and 0.7 Å of both atoms' shortest: N–O 1.6 per nm² at 1.47 Å, Si–O 3.2 per nm² at 1.60–1.65 Å, Mg–O 7.9 per nm² at 1.91–2.27 Å, N–Au 4.8 per nm² at 2.07–2.22 Å", "structure": {"cell_A": [[6.176, 0.0, 0.0], [0.0, 10.201, 0.0], [0.0, 0.0, 50.4]], "symbols": "O Au O O O Sr Sr Au Au O O O O Au Au O O O O Sr Sr Au Au O O O O Au Au O O O O Sr Sr Au Au O O O O Au Au O O O O Sr Sr Au Au O O O O Au Au O O O O Sr Sr Au Au O O O O Au Au O O O O Sr Sr Au Au O O O Au O N Mg Si N N Si Mg N N Mg Si N N Si Mg N N Mg Si N N Si Mg N N Mg Si N N Si Mg N N Mg Si N N Si Mg N N Mg Si N N Si Mg N N Mg Si N N Si Mg N N Mg Si N N Si Mg N N Mg Si N N Si Mg N N Mg Si N N Si Mg N N Mg Si N N Si Mg N N Mg Si N N Si Mg N N Mg Si N N Si Mg N N Mg Si N N Si Mg N", "substrate_atoms": 84, "positions_from_the_learned_potential_A": [[0.91, 8.0, 6.89], [6.03, 6.37, 7.13], [5.31, 4.56, 7.33], [4.33, 7.29, 7.54], [1.25, 0.52, 7.88], [6.11, 2.44, 8.5], [3.26, 5.22, 8.58], [1.55, 8.92, 8.53], [4.58, 8.95, 8.58], [4.75, 0.52, 9.46], [1.83, 7.11, 9.44], [1.0, 4.58, 9.83], [3.99, 3.06, 9.85], [3.02, 1.29, 10.05], [0.08, 6.35, 10.08], [5.34, 8.12, 10.33], [2.16, 9.7, 10.3], [1.28, 2.07, 10.68], [4.49, 5.6, 10.71], [3.09, 7.67, 11.62], [0.0, 0.02, 11.6], [4.64, 3.82, 11.6], [1.55, 3.82, 11.6], [1.75, 5.6, 12.53], [4.84, 2.05, 12.53], [4.01, 9.7, 12.95], [0.92, 8.15, 12.95], [0.0, 6.38, 13.16], [3.09, 1.28, 13.16], [2.17, 3.05, 13.36], [5.25, 4.6, 13.36], [4.43, 7.15, 13.78], [1.34, 0.5, 13.78], [0.0, 2.55, 14.7], [3.09, 5.1, 14.7], [1.54, 8.93, 14.7], [4.63, 8.93, 14.7], [4.84, 0.5, 15.62], [1.75, 7.15, 15.62], [0.92, 4.6, 16.04], [4.01, 3.05, 16.04], [3.09, 1.28, 16.24], [0.0, 6.38, 16.24], [5.25, 8.15, 16.45], [2.17, 9.7, 16.45], [1.34, 2.05, 16.86], [4.43, 5.6, 16.86], [3.09, 7.65, 17.79], [0.0, 0.0, 17.79], [4.63, 3.83, 17.79], [1.54, 3.83, 17.79], [1.75, 5.6, 18.71], [4.84, 2.05, 18.71], [4.01, 9.7, 19.13], [0.92, 8.15, 19.13], [0.0, 6.38, 19.33], [3.09, 1.28, 19.33], [2.17, 3.05, 19.53], [5.25, 4.6, 19.53], [4.42, 7.11, 19.99], [1.33, 0.51, 19.92], [6.16, 2.52, 20.79], [3.08, 5.01, 20.84], [1.55, 8.96, 20.85], [4.62, 8.9, 20.87], [4.89, 0.52, 21.75], [1.71, 7.15, 21.69], [1.73, 5.1, 23.14], [4.29, 3.27, 22.29], [3.22, 1.55, 22.31], [0.2, 6.42, 22.8], [5.19, 8.05, 22.62], [2.16, 10.0, 22.55], [1.51, 2.51, 22.72], [4.93, 5.74, 24.06], [3.06, 7.19, 23.73], [0.02, 10.18, 23.84], [4.71, 3.73, 24.31], [1.65, 3.56, 24.43], [1.17, 6.86, 25.19], [4.71, 1.78, 24.58], [5.41, 8.51, 25.69], [3.17, 9.94, 24.55], [1.38, 1.71, 25.22], [0.34, 1.62, 43.51], [0.23, 3.6, 43.47], [3.26, 3.56, 42.93], [3.15, 1.95, 43.16], [1.91, 4.5, 42.7], [1.68, 6.28, 42.64], [4.89, 6.26, 42.54], [4.72, 4.17, 42.34], [1.62, 1.57, 40.87], [1.74, 3.7, 40.7], [4.88, 3.66, 40.62], [5.03, 1.94, 40.55], [0.05, 4.49, 39.98], [0.24, 6.24, 39.9], [3.31, 6.25, 39.8], [3.48, 4.14, 39.68], [0.39, 1.59, 38.22], [0.21, 3.71, 38.1], [3.31, 3.67, 37.99], [3.15, 1.93, 37.89], [1.94, 4.49, 37.33], [1.77, 6.22, 37.23], [4.87, 6.26, 37.12], [4.68, 4.14, 37.0], [1.59, 1.59, 35.55], [1.79, 3.71, 35.43], [4.85, 3.67, 35.32], [5.03, 1.94, 35.22], [0.06, 4.48, 34.67], [0.23, 6.22, 34.57], [3.3, 6.26, 34.46], [3.48, 4.15, 34.34], [0.39, 1.59, 32.88], [0.21, 3.71, 32.76], [3.31, 3.67, 32.66], [3.15, 1.93, 32.56], [1.94, 4.49, 32.0], [1.77, 6.22, 31.9], [4.87, 6.26, 31.79], [4.68, 4.14, 31.67], [1.59, 1.59, 30.24], [1.82, 3.71, 30.08], [4.84, 3.7, 29.97], [4.98, 1.95, 29.93], [0.08, 4.48, 29.37], [0.26, 6.21, 29.28], [3.35, 6.34, 29.02], [3.49, 4.24, 28.94], [0.38, 1.73, 27.67], [0.3, 3.83, 27.41], [3.39, 3.75, 27.23], [3.16, 2.03, 27.31], [1.99, 4.51, 26.42], [1.79, 6.28, 26.55], [5.26, 6.38, 26.03], [4.82, 4.17, 26.35], [0.34, 6.72, 43.51], [0.23, 8.7, 43.47], [3.26, 8.66, 42.93], [3.15, 7.05, 43.16], [1.91, 9.6, 42.7], [1.68, 1.18, 42.64], [4.89, 1.16, 42.54], [4.72, 9.27, 42.34], [1.62, 6.67, 40.87], [1.74, 8.8, 40.7], [4.88, 8.76, 40.62], [5.03, 7.04, 40.55], [0.05, 9.6, 39.98], [0.24, 1.14, 39.9], [3.31, 1.15, 39.8], [3.48, 9.24, 39.68], [0.39, 6.69, 38.22], [0.21, 8.81, 38.1], [3.31, 8.77, 37.99], [3.15, 7.03, 37.89], [1.94, 9.59, 37.33], [1.77, 1.12, 37.23], [4.87, 1.16, 37.12], [4.68, 9.24, 37.0], [1.59, 6.69, 35.55], [1.79, 8.81, 35.43], [4.85, 8.77, 35.32], [5.03, 7.04, 35.22], [0.06, 9.58, 34.67], [0.23, 1.12, 34.57], [3.3, 1.15, 34.46], [3.48, 9.25, 34.34], [0.39, 6.69, 32.88], [0.21, 8.81, 32.76], [3.31, 8.77, 32.66], [3.15, 7.03, 32.56], [1.94, 9.59, 32.0], [1.77, 1.12, 31.9], [4.87, 1.16, 31.79], [4.68, 9.24, 31.67], [1.63, 6.7, 30.24], [1.76, 8.81, 30.09], [4.86, 8.76, 29.98], [5.05, 7.04, 29.91], [0.02, 9.6, 29.3], [0.19, 1.15, 29.27], [3.3, 1.12, 29.13], [3.47, 9.19, 29.0], [0.51, 6.64, 27.66], [0.25, 8.73, 27.36], [3.23, 8.81, 27.29], [3.26, 7.09, 27.03], [1.88, 9.74, 26.82], [1.75, 1.24, 26.76], [4.91, 1.49, 26.45], [4.46, 9.51, 26.2]], "relaxed_positions_A": [[0.91, 8.0, 6.89], [6.03, 6.37, 7.13], [5.31, 4.56, 7.33], [4.33, 7.29, 7.54], [1.25, 0.52, 7.88], [6.11, 2.44, 8.5], [3.26, 5.22, 8.58], [1.55, 8.92, 8.53], [4.58, 8.95, 8.58], [4.75, 0.52, 9.46], [1.83, 7.11, 9.44], [1.0, 4.58, 9.83], [3.99, 3.06, 9.85], [3.02, 1.29, 10.05], [0.08, 6.35, 10.08], [5.34, 8.12, 10.33], [2.16, 9.7, 10.3], [1.28, 2.07, 10.68], [4.49, 5.6, 10.71], [3.09, 7.67, 11.62], [0.0, 0.02, 11.6], [4.64, 3.82, 11.6], [1.55, 3.82, 11.6], [1.75, 5.6, 12.53], [4.84, 2.05, 12.53], [4.01, 9.7, 12.95], [0.92, 8.15, 12.95], [0.0, 6.38, 13.16], [3.09, 1.28, 13.16], [2.17, 3.05, 13.36], [5.25, 4.6, 13.36], [4.43, 7.15, 13.78], [1.34, 0.5, 13.78], [0.0, 2.55, 14.7], [3.09, 5.1, 14.7], [1.54, 8.93, 14.7], [4.63, 8.93, 14.7], [4.84, 0.5, 15.62], [1.75, 7.15, 15.62], [0.92, 4.6, 16.04], [4.01, 3.05, 16.04], [3.09, 1.28, 16.24], [0.0, 6.38, 16.24], [5.25, 8.15, 16.45], [2.17, 9.7, 16.45], [1.34, 2.05, 16.86], [4.43, 5.6, 16.86], [3.09, 7.65, 17.79], [0.0, 0.0, 17.79], [4.63, 3.83, 17.79], [1.54, 3.83, 17.79], [1.75, 5.6, 18.71], [4.84, 2.05, 18.71], [4.01, 9.7, 19.13], [0.92, 8.15, 19.13], [0.0, 6.38, 19.33], [3.09, 1.28, 19.33], [2.17, 3.05, 19.53], [5.25, 4.6, 19.53], [4.42, 7.12, 19.98], [1.34, 0.51, 19.9], [6.17, 2.51, 20.81], [3.08, 5.02, 20.87], [1.54, 8.98, 20.84], [4.63, 8.9, 20.87], [4.9, 0.51, 21.74], [1.74, 7.18, 21.69], [1.72, 5.1, 23.12], [4.31, 3.27, 22.28], [3.23, 1.55, 22.28], [0.21, 6.43, 22.78], [5.18, 8.05, 22.6], [2.14, 10.01, 22.53], [1.54, 2.53, 22.68], [4.93, 5.72, 24.01], [3.06, 7.15, 23.77], [0.02, 10.14, 23.86], [4.73, 3.71, 24.3], [1.66, 3.55, 24.41], [1.13, 6.83, 25.18], [4.74, 1.78, 24.57], [5.39, 8.48, 25.7], [3.19, 9.89, 24.46], [1.43, 1.69, 25.18], [0.32, 1.62, 43.5], [0.21, 3.61, 43.46], [3.24, 3.56, 42.92], [3.13, 1.95, 43.15], [1.89, 4.5, 42.69], [1.66, 6.28, 42.63], [4.87, 6.26, 42.52], [4.7, 4.17, 42.33], [1.6, 1.57, 40.86], [1.72, 3.7, 40.69], [4.86, 3.66, 40.61], [5.01, 1.94, 40.54], [0.03, 4.5, 39.97], [0.22, 6.24, 39.89], [3.29, 6.26, 39.79], [3.46, 4.14, 39.67], [0.38, 1.6, 38.21], [0.19, 3.71, 38.08], [3.3, 3.67, 37.98], [3.13, 1.94, 37.88], [1.92, 4.49, 37.32], [1.75, 6.23, 37.22], [4.85, 6.26, 37.11], [4.66, 4.14, 36.99], [1.57, 1.59, 35.54], [1.77, 3.71, 35.42], [4.84, 3.68, 35.31], [5.01, 1.94, 35.21], [0.04, 4.49, 34.65], [0.21, 6.23, 34.56], [3.28, 6.26, 34.45], [3.46, 4.15, 34.33], [0.38, 1.6, 32.87], [0.19, 3.71, 32.75], [3.3, 3.67, 32.65], [3.13, 1.94, 32.55], [1.92, 4.49, 31.99], [1.75, 6.23, 31.89], [4.85, 6.26, 31.78], [4.66, 4.14, 31.66], [1.57, 1.59, 30.22], [1.81, 3.71, 30.08], [4.83, 3.7, 29.96], [4.96, 1.95, 29.9], [0.07, 4.47, 29.36], [0.24, 6.21, 29.28], [3.33, 6.35, 29.0], [3.48, 4.24, 28.91], [0.35, 1.73, 27.63], [0.27, 3.82, 27.4], [3.37, 3.74, 27.21], [3.14, 2.02, 27.28], [1.97, 4.49, 26.39], [1.76, 6.27, 26.54], [5.25, 6.38, 26.02], [4.8, 4.18, 26.31], [0.32, 6.72, 43.5], [0.21, 8.71, 43.46], [3.24, 8.66, 42.92], [3.13, 7.05, 43.15], [1.89, 9.6, 42.69], [1.66, 1.18, 42.63], [4.87, 1.16, 42.52], [4.7, 9.27, 42.33], [1.6, 6.68, 40.86], [1.72, 8.8, 40.69], [4.86, 8.76, 40.61], [5.01, 7.04, 40.54], [0.03, 9.6, 39.97], [0.22, 1.14, 39.89], [3.29, 1.16, 39.79], [3.46, 9.24, 39.67], [0.38, 6.7, 38.21], [0.19, 8.81, 38.08], [3.3, 8.78, 37.98], [3.13, 7.04, 37.88], [1.92, 9.59, 37.32], [1.75, 1.13, 37.22], [4.85, 1.16, 37.11], [4.66, 9.24, 36.99], [1.57, 6.69, 35.54], [1.77, 8.81, 35.42], [4.84, 8.78, 35.31], [5.01, 7.04, 35.21], [0.04, 9.59, 34.65], [0.21, 1.13, 34.56], [3.28, 1.16, 34.45], [3.46, 9.25, 34.33], [0.38, 6.7, 32.87], [0.19, 8.81, 32.75], [3.3, 8.78, 32.65], [3.13, 7.04, 32.55], [1.92, 9.59, 31.99], [1.75, 1.13, 31.89], [4.85, 1.16, 31.78], [4.66, 9.24, 31.66], [1.62, 6.7, 30.22], [1.74, 8.82, 30.08], [4.84, 8.76, 29.97], [5.03, 7.03, 29.89], [0.01, 9.6, 29.28], [0.17, 1.16, 29.25], [3.28, 1.12, 29.12], [3.46, 9.17, 28.97], [0.5, 6.63, 27.65], [0.23, 8.73, 27.37], [3.19, 8.8, 27.27], [3.24, 7.07, 26.98], [1.85, 9.74, 26.81], [1.73, 1.23, 26.74], [4.87, 1.43, 26.44], [4.41, 9.49, 26.12]], "largest_force_eV_per_A": 0.026}, "notes_on_the_results": {"warnings": ["The slab of SrAu₂O₄ carries a field, by which its levels are put 0.46 eV lower at the interface than in its middle. The values are less sure for that.", "Alone, the slab of SrAu₂O₄ has states deep in its gap, as a face that isn't fully reconstructed does. Its bare levels, the dipole and the work may therefore be far from a real surface's, and so may the line-up where the crystals hardly bond.", "The slab of MgSiN₂ carries a field, by which its levels are put 0.22 eV higher at the interface than in its middle. The values are less sure for that.", "The joined cell has rearranged, moving an atom of Au in SrAu₂O₄ by 1.9 Å, and another search could end elsewhere.", "The crystals have begun to react or mix, and the values include that. These atoms have lost at least half of their shortest bonds to their own crystal, and are bonded to the other: 1 O of SrAu₂O₄ (from Au to N) and 1 O of SrAu₂O₄ (from Au to Si)."]}, "run_times": ["structure search with the learned potential PET-MAD and D3 (196 atoms): 680 s on 16 vCPUs (AMD EPYC).", "r²SCAN+rVV10 potentials and edges of a bulk crystal in our DFT code, 2 runs (14 to 16 atoms): 6 to 7 s each on 16 vCPUs (AMD EPYC).", "HSE06 band edges of a bulk crystal in our DFT code, 2 runs (14 to 16 atoms): 14 to 16 s each on 16 vCPUs (AMD EPYC).", "r²SCAN+rVV10 relaxation of a slab in our DFT code, 3 runs (84 to 196 atoms): 92 to 947 s each on 16 vCPUs (AMD EPYC).", "r²SCAN+rVV10 single point of a slab in our DFT code, 3 runs (84 to 196 atoms): 32 to 240 s each on 16 vCPUs (AMD EPYC)."]}